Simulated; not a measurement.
{"formula": "YAg6O8Cl", "space_group": "Fm-3m", "property": "orbital make-up of the electronic states", "method": {"name": "r²SCAN, with Löwdin's projections of the states", "program": "our DFT code", "known_error": "In our tests on 61 crystals, our DFT code and VASP agreed within 0.05 eV on a centre and 1 point on a share nine times in ten, but another choice of orbitals often changes a share by 10 to 60% of itself, and typically moves a centre by 0.1 eV, or by 0.3 for an early metal's d and 0.7 for a metal's p."}, "notes": ["Our DFT code projects the states on free atoms' orbitals, made orthogonal by Löwdin's method, and our own script averages over energy, so counts and shares are approximate.", "A shell's centre is the mean energy of the middle 80% of its filled states, over all its element's atoms, and its marks are the means around their 10% and 90% points. Its count includes its share of the bonds, so a formally empty shell has one too.", "What a shell has below the lowest energy that is counted, as in the 2s bands of N, O and F, is left out, so its count can be short.", "Energies are from the Fermi level, and states are counted down to −12 eV. A shell may have gaps between its marks, so its centre is a mean and needn't be a level. Weight in a distant band can pull a mark far out, and the centre too.", "Densities of states are of both spins, and are converged to about 5%, except beside narrow peaks and in dips. Those at the Fermi level are averaged over about 0.1 eV, so beside a steep edge they take in its tail.", "The rest of the states lies in shells that aren't named, such as most elements' outer s, or in no orbital, as between the atoms. Most metals' empty p shells aren't projected on, so their neighbours' counts and shares take in part of that weight.", "The d shell of Y is wide enough to take in part of the neighbours' states, so its weight in the filled states and at the Fermi level can be too high."], "caution": "The crystal's structure or ground state is in some doubt; see the notes after the results.", "values": {"filled_shells": {"Ag 4d": {"electrons_per_atom": 9.3, "centre_eV": -4.16, "lower_mark_eV": -6.5, "upper_mark_eV": -2.0}, "Y 4d": {"electrons_per_atom": 1.1, "centre_eV": -4.32, "lower_mark_eV": -6.7, "upper_mark_eV": -1.6}, "Cl 3p": {"electrons_per_atom": 5.7, "centre_eV": -1.77, "lower_mark_eV": -3.3, "upper_mark_eV": -1.3}, "O 2p": {"electrons_per_atom": 4.9, "centre_eV": -3.97, "lower_mark_eV": -6.7, "upper_mark_eV": -1.6}}, "states_at_the_fermi_level_per_eV_per_atom": 0.6, "mean_states_per_eV_per_atom_in_ranges_from_the_fermi_level": {"−1.5 to 0 eV": 0.3, "−0.3 to 0 eV": 0.53, "0 to 0.3 eV": 0.44, "0 to 1.5 eV": 0.33}, "shares_at_the_fermi_level_percent": {"O 2p": 49, "Ag 4d": 41, "Cl 3p": 2, "Y 4d": 1, "the rest": 7}, "states_at_the_fermi_level_per_eV_per_atom_of_its_element": {"Ag 4d": 0.66, "Y 4d": 0.13, "Cl 3p": 0.15, "O 2p": 0.58}}, "structure": {"cell": {"a": 9.896}, "sites": [["Ag", "24d", 0, 0.25, 0.25], ["Y", "4a", 0, 0, 0], ["Cl", "4b", 0.5, 0.5, 0.5], ["O", "32f", 0.139, 0.139, 0.139]], "relaxed_in": "r²SCAN", "starting_structure": "a guess, made by putting other elements into another crystal's structure, and relaxing or resizing it with learned potentials"}, "ground_state": {"method": "r²SCAN", "program": "our DFT code", "energy_above_hull_meV_per_atom": 0, "magnetic_order": "none"}, "notes_on_the_results": {"notes": ["Within 1.5 eV of the Fermi level the density of states, per eV and atom and averaged over about 0.1 eV, is highest (0.97) at the lower end of that range. Unaveraged, it is under 0.002, as in a gap or a very light band, from about −1.17 to −0.47 eV.", "The remaining notes are on the crystal's structure and ground state.", "By the formula's charges, there are holes on its Ag or its anions, which r²SCAN may spread too far. So the real crystal may have moments or a gap, as most other salts with such holes do in our calculations."]}, "run_times": {"this_property": ["Our DFT code, r²SCAN single point with density of states (16 atoms, 6×6×6 k-mesh, 12×12×12 k-mesh for the density of states): 17 s on 16 vCPUs (Intel Xeon)."]}}